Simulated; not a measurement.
{"film": "amorphous In–Ga oxide (In:Ga = 1:1)", "defect": "two H in an oxygen vacancy", "series": "Pairs of H in oxygen vacancies in amorphous In–Ga oxide (In:Ga = 1:1), from site to site", "method": "Plane-wave PAW DFT in our DFT code, at the one k-point (¼, ¼, ¼) and at the film's own fixed lattice. r²SCAN found the structures, with the middle of a smooth cutoff at 330 eV in the searches and then at 540 eV. HSE06, DD-PBE0 and HISS are single points at those structures, at 510 eV. DD-PBE0 has 1/ε∞ = 0.275 of exact exchange, by the film's calculated ε∞, and HISS is a double range-separated hybrid. An even number of electrons was relaxed without spin, and then tested for a lower magnetic state in r²SCAN, but in the hybrids only at saddles with a narrow gap. \"HSE06, relaxed\" is no single point, but has each structure converged again in HSE06. At each charge DFT relaxed starting structures about the site, and for a full shell that stayed there a learned potential proposed more. The lowest form at the site was taken, which needn't be the lowest in the cell. Where hops were searched, it then settled, step by step, into any lower minimum that it reaches with its electrons kept, either over less than 0.2 eV or, if that minimum is no hop away, by a way no higher than its lowest hop. Values are for the settled form unless they say otherwise. At charge 0 only forms with both H on metals were searched, and others may lie lower. At +2, which was searched less widely, the pair is H₂, or one H on metal with a hydroxyl near it. A hop moves an O or H by over 1.5 Å to another site, or changes what an H is bonded to. It keeps any trapped electrons at every minimum and saddle on its way, and in r²SCAN has a barrier back of at least 0.15 eV. Its barrier is r²SCAN's highest saddle over the start, with no zero-point energy or correction for images. Where it has several, those within 0.1 eV of that one were tested too, and some lower ones, as where its prefactor is large. Its rate adds the waiting time over any of them that lengthens the wait by a quarter or more in some method. An untested one may still be the slowest. A rate is along that one way, and counts no time in any minimum but the start. A hop's end may fall further. A single hop may be undone, so these aren't the activation energies of diffusion. Climbing-image nudged elastic bands (NEBs) ran towards the likeliest neighbouring minima. A saddle was sought at each hump, and any that converged was relaxed down both sides, until saddles, or NEBs with no hump, joined the two ends, or a few rounds had run. The lowest hops found are given, with each sort of end in turn. Rates are from harmonic transition-state theory with quantum modes and no thermal expansion, times Skodje and Truhlar's tunnelling factor for a parabolic barrier. A prefactor is one saddle's rate divided by exp(−barrier/kT), so it includes the zero-point energy, which the barrier leaves out. Every method's rate has r²SCAN's prefactor, in which any other mode within 15 cm⁻¹ of zero counts as 15. The modes are the whole cell's, at the lower cutoff. Structures and charges are r²SCAN's. In, Ga and Zn count as bonded to O within 2.65, 2.35 and 2.5 Å, and to H within 2.45, 2.2 and 2.25. A bond to O is broken or made if it passes that by 0.15 Å on both sides. Coordinates are in Å from the O, the vacant site, the H or the middle of two H.", "film's_making": "The film is modelled by 8 cubic, periodic and stoichiometric cells of 180 atoms, with no surface and no hydrogen of their own. A learned potential cooled each from a melt, at 10 K/ps from 1,900 to 700 K, at no pressure. r²SCAN relaxed the cells to zero pressure, though a cube keeps a shear stress of about 1 GPa, and aged them: it put a vacancy (neutral, and +2) or a proton at each O, or a hydride beside each metal atom, relaxed, undid that and relaxed again, and kept any form that was over 0.04 eV lower with no O–O or metal–metal bond. A wider search can still find lower ones. A sputtered or ALD film isn't made so, and its structure may differ.", "known_errors": "At 34 sites r²SCAN's search was repeated with twice the effort and another seed. Of their 50 lowest barriers, 37 stayed within 0.05 eV. The rest moved by a median of 24%, and three several-fold, mostly as the defect began in another form. At the full cutoff and with opposite finite differences, 12 hops' r²SCAN prefactors moved by 0.08 of a decade (root mean square; 20%), but the harmonic approximation itself wasn't tested. Converged again in cells eight times as large, in r²SCAN at the lower cutoff, 61 barriers moved by 0.10 eV (root mean square; 12% of their mean), and most where the defect rearranges the film widely. Nine more had saddles whose filled level lay over r²SCAN's conduction edge or within 0.3 eV of it, and at least four of those ionised. Even with their electrons kept at the defect, the nine fell by 25% on average (17% in HSE06 at those structures), and two by over 75%. At the same structures, 31 r²SCAN barriers differed in VASP by 0.05 eV (root mean square; 6%). Against the RPA at the same structures, 36 barriers of defects with H were on average 12% lower in r²SCAN, and 7 to 8% in HSE06 and DD-PBE0, while HISS's scattered by 12%. For 24 of bare vacancies, the root mean square difference was 5% in HSE06 and DD-PBE0, 10% in r²SCAN and 14% in HISS.", "lab_check": "We found no measured barrier or rate that is known to be this defect's, so these values are unchecked. Models of films' anneals and transistors' drift that were built on like calculations have missed their tests against measurements.", "cell": {"atoms": "In36 Ga36 O108", "side_Å": 13.23, "film's_density_g/cm³": 6.02}, "site": "cell 6, site 79 (In3Ga), an O that was chosen at random, apart from its cell's others", "charges": [{"charge": "0", "start": {"vacant_O_site_in_the_perfect_film": {"its_metals_(and_how_many_O_each_has)": "Ga at 2.02 Å (5 O), In at 2.09 Å (5 O), In at 2.17 Å (5 O), In at 2.33 Å (5 O)", "Bader_charge_e": -1.29, "electron's_potential_energy_over_the_mean_at_O_eV": -0.69}, "hydrogen_is": "two H on metals", "hydrogen": [{"nearest_O_Å": 2.525, "its_metals": "In at 1.90 Å (4 O), In at 1.94 Å (4 O)", "other_H_Å": 2.376, "Bader_charge_e": -0.46}, {"nearest_O_Å": 2.686, "its_metals": "In at 1.80 Å (4 O), In at 2.02 Å (4 O)", "other_H_Å": 2.376, "Bader_charge_e": -0.47}]}, "search": "31 relaxations at neighbouring places, 20 NEBs and 34 saddles", "hops": [{"hop": "H moves among the metals", "saddles_on_the_way": 1, "H_moves_Å": [2.46, 3.32], "film's_change": {"furthest_move": "O by 1.98 Å", "move_over_0.5_Å": "1 O", "bonds_broken": "1 In–O", "bonds_made": "1 In–O"}, "saddle": {"its_unstable_mode_moves_most": "H", "hydrogen": [{"nearest_O_Å": 2.682, "its_metals": "In at 1.78 Å (4 O), In at 2.21 Å (4 O), In at 2.36 Å (4 O)", "other_H_Å": 2.357, "Bader_charge_e": -0.45}, {"nearest_O_Å": 2.55, "its_metals": "In at 1.82 Å (4 O)", "other_H_Å": 2.357, "Bader_charge_e": -0.43}], "atoms_within_3.5_Å_of_the_moving_H_xyz": "H 0.00 0.00 0.00; In 1.76 -0.10 -0.45; H 0.35 -1.12 -2.04; O 1.44 1.97 -0.74; O 1.49 -2.03 0.59; In -1.40 0.22 -2.23; O -1.23 -0.15 2.38; O -2.37 -0.99 -0.80; Ga -2.52 -0.43 1.01; In 0.44 -1.35 2.44; O -1.80 2.09 -1.49; O -1.17 -2.96 0.71; Ga 0.34 -3.30 -0.23; O -2.86 1.36 1.00; In -1.34 2.07 2.37", "imaginary_wavenumber_cm⁻¹": 154}, "end": {"hydrogen_is": "two H on metals", "hydrogen": [{"nearest_O_Å": 2.341, "its_metals": "In at 1.77 Å (4 O), In at 1.99 Å (5 O)", "other_H_Å": 3.443, "Bader_charge_e": -0.44}, {"nearest_O_Å": 2.684, "its_metals": "In at 1.85 Å (4 O), In at 1.94 Å (4 O)", "other_H_Å": 3.443, "Bader_charge_e": -0.45}]}, "end_over_the_start_eV": {"r²SCAN": -0.4, "HSE06": -0.39, "DD-PBE0": -0.4, "HISS": -0.46, "HSE06, relaxed": -0.39}, "barrier_eV": {"r²SCAN": 1.0, "HSE06": 1.04, "DD-PBE0": 1.05, "HISS": 1.1, "HSE06, relaxed": 1.04}, "barrier's_range_across_methods": {"eV": 0.1, "percent_of_their_mean": 10}, "zero-point_change_eV": -0.05, "rates": {"100 °C": {"prefactor_THz": 30.0, "log10_of_the_rate_per_second": {"r²SCAN": 0.0, "HSE06": -0.6, "DD-PBE0": -0.7, "HISS": -1.4, "HSE06, relaxed": -0.5}, "range_in_decades": 1.4, "H's_rate_over_D's": 1.4}, "250 °C": {"prefactor_THz": 25.0, "log10_of_the_rate_per_second": {"r²SCAN": 3.8, "HSE06": 3.3, "DD-PBE0": 3.3, "HISS": 2.8, "HSE06, relaxed": 3.4}, "range_in_decades": 1.0, "H's_rate_over_D's": 1.2}, "400 °C": {"prefactor_THz": 22.0, "log10_of_the_rate_per_second": {"r²SCAN": 5.9, "HSE06": 5.5, "DD-PBE0": 5.5, "HISS": 5.1, "HSE06, relaxed": 5.6}, "range_in_decades": 0.8, "H's_rate_over_D's": 1.2}}}, {"hop": "from two H on metals to H₂", "saddles_on_the_way": 1, "H_moves_Å": [4.04, 2.97], "film's_change": {"furthest_move": "In by 0.36 Å", "bonds_made": "1 In–O"}, "saddle": {"its_unstable_mode_moves_most": "H", "hydrogen": [{"nearest_O_Å": 2.525, "its_metals": "In at 1.93 Å (4 O), In at 2.14 Å (4 O), In at 2.43 Å (4 O)", "other_H_Å": 1.045, "Bader_charge_e": -0.14}, {"nearest_O_Å": 2.479, "its_metals": "In at 1.79 Å (4 O), In at 2.40 Å (4 O)", "other_H_Å": 1.045, "Bader_charge_e": -0.29}], "atoms_within_3.5_Å_of_the_moving_H_xyz": "H 0.00 0.00 0.00; H -0.66 0.62 0.52; In 0.64 -1.25 -1.32; In 1.67 0.79 1.08; In -1.95 1.38 -0.48; O 0.77 -0.58 2.33; Ga 0.00 -2.12 1.56; O -0.43 2.10 -1.81; O -0.87 -2.69 -0.07; O 2.52 1.45 -0.75; O 0.85 2.72 1.08; O -0.74 -1.13 -2.86; O -3.02 0.00 0.96", "imaginary_wavenumber_cm⁻¹": 607}, "end": {"hydrogen_is": "H₂", "hydrogen": [{"nearest_O_Å": 2.242, "other_H_Å": 0.745, "Bader_charge_e": -0.06}, {"nearest_O_Å": 2.153, "other_H_Å": 0.745, "Bader_charge_e": 0.02}], "trapped_electrons": {"of_the_highest_filled_level": "In with 4 O has 22% (and gains 0.74 e), In with 4 O has 11% (and gains 0.31 e)", "closest_of_those_metals": "In–In at 2.99 Å, against 3.77 in the perfect film"}}, "end_over_the_start_eV": {"r²SCAN": -0.05, "HSE06": 0.0, "DD-PBE0": 0.03, "HISS": 0.15, "HSE06, relaxed": -0.01}, "barrier_eV": {"r²SCAN": 1.28, "HSE06": 1.3, "DD-PBE0": 1.34, "HISS": 1.45, "HSE06, relaxed": 1.3}, "barrier's_range_across_methods": {"eV": 0.18, "percent_of_their_mean": 13}, "zero-point_change_eV": -0.04, "rates": {"100 °C": {"prefactor_THz": 35.0, "log10_of_the_rate_per_second": {"r²SCAN": -3.7, "HSE06": -4.0, "DD-PBE0": -4.5, "HISS": -6.1, "HSE06, relaxed": -4.0}, "range_in_decades": 2.4, "H's_rate_over_D's": 1.7}, "250 °C": {"prefactor_THz": 26.0, "log10_of_the_rate_per_second": {"r²SCAN": 1.1, "HSE06": 0.9, "DD-PBE0": 0.5, "HISS": -0.6, "HSE06, relaxed": 0.9}, "range_in_decades": 1.7, "H's_rate_over_D's": 1.5}, "400 °C": {"prefactor_THz": 22.0, "log10_of_the_rate_per_second": {"r²SCAN": 3.8, "HSE06": 3.6, "DD-PBE0": 3.3, "HISS": 2.5, "HSE06, relaxed": 3.6}, "range_in_decades": 1.3, "H's_rate_over_D's": 1.4}}}, {"hop": "from two H on metals to one H on metal and a hydroxyl", "saddles_on_the_way": 1, "H_moves_Å": [1.31, 2.21], "film's_change": {"furthest_move": "O by 0.78 Å", "move_over_0.5_Å": "1 O", "bonds_broken": "1 In–O", "bonds_made": "2 In–O"}, "saddle": {"its_unstable_mode_moves_most": "H", "hydrogen": [{"nearest_O_Å": 2.48, "its_metals": "In at 1.82 Å (4 O), In at 1.90 Å (4 O)", "other_H_Å": 3.151, "Bader_charge_e": -0.45}, {"nearest_O_Å": 1.475, "its_metals": "In at 1.77 Å (3 O)", "other_H_Å": 3.151, "Bader_charge_e": 0.0}], "atoms_within_3.5_Å_of_the_moving_H_xyz": "H 0.00 0.00 0.00; O -1.32 -0.12 0.65; In 0.02 1.25 -1.25; Ga -1.41 0.61 2.36; In -1.61 -2.23 0.63; Ga 1.60 -2.13 1.08; O 2.18 -0.49 1.82; O 0.03 -2.14 1.97; O 0.95 -2.68 -0.66; O -1.76 0.86 -2.37; Ga -2.96 -0.12 -1.04; H 3.02 -0.77 -0.50; O -2.07 -1.90 -1.43; O -0.58 3.08 -0.37; In 2.16 -1.43 -1.96; In 3.19 0.81 0.55", "imaginary_wavenumber_cm⁻¹": 1151}, "end": {"hydrogen_is": "one H on metal and a hydroxyl", "hydrogen": [{"nearest_O_Å": 2.667, "its_metals": "In at 1.80 Å (4 O)", "other_H_Å": 4.16, "Bader_charge_e": -0.43}, {"nearest_O_Å": 0.998, "next_O_Å": 1.7, "between_those_O_Å": 2.7, "nearest_O's_metals": "Ga at 1.91 Å (4 O), In at 2.24 Å (4 O)", "other_H_Å": 4.16, "Bader_charge_e": 0.61}], "trapped_electrons": {"of_the_highest_filled_level": "In with 4 O has 24% (and gains 0.78 e), In with 4 O has 11% (and gains 0.30 e)", "closest_of_those_metals": "In–In at 3.00 Å, against 3.54 in the perfect film"}}, "end_over_the_start_eV": {"r²SCAN": -0.1, "HSE06": -0.2, "DD-PBE0": -0.19, "HISS": -0.1, "HSE06, relaxed": -0.19}, "barrier_eV": {"r²SCAN": 1.35, "HSE06": 1.38, "DD-PBE0": 1.41, "HISS": 1.55, "HSE06, relaxed": 1.38}, "barrier's_range_across_methods": {"eV": 0.2, "percent_of_their_mean": 14}, "zero-point_change_eV": -0.04, "rates": {"100 °C": {"prefactor_THz": 150.0, "log10_of_the_rate_per_second": {"r²SCAN": -4.1, "HSE06": -4.4, "DD-PBE0": -4.8, "HISS": -6.8, "HSE06, relaxed": -4.4}, "range_in_decades": 2.7, "H's_rate_over_D's": 2.7}, "250 °C": {"prefactor_THz": 74.0, "log10_of_the_rate_per_second": {"r²SCAN": 0.9, "HSE06": 0.6, "DD-PBE0": 0.3, "HISS": -1.1, "HSE06, relaxed": 0.6}, "range_in_decades": 1.9, "H's_rate_over_D's": 1.8}, "400 °C": {"prefactor_THz": 58.0, "log10_of_the_rate_per_second": {"r²SCAN": 3.7, "HSE06": 3.5, "DD-PBE0": 3.2, "HISS": 2.1, "HSE06, relaxed": 3.4}, "range_in_decades": 1.5, "H's_rate_over_D's": 1.6}}}]}], "note_on_the_runs": "A run of rough relaxations has up to four, with the time of all and the steps of the longest.", "run_times": ["rough r²SCAN relaxations of a search, in our DFT code, 8 runs (181 atoms): 378 to 727 s each on 8 vCPUs (AMD EPYC).", "rough r²SCAN bands, with their saddles and descents, in our DFT code, 20 runs (181 atoms): 390 to 3,173 s each on 8 vCPUs (AMD EPYC).", "r²SCAN saddle search and single point, in our DFT code, 3 runs (181 atoms): 222 to 251 s each on 8 vCPUs (AMD EPYC).", "single points in HSE06, DD-PBE0, HISS, with the search for lower states, in our DFT code, 6 runs (181 atoms): 38 to 53 s each on one H200.", "HSE06 saddle search and single point, in our DFT code, 3 runs (181 atoms): 28 to 34 s each on one H200.", "r²SCAN relaxation and single point, in our DFT code, 3 runs (181 atoms): 183 to 246 s each on 8 vCPUs (AMD EPYC).", "HSE06 relaxation and single point, in our DFT code, 3 runs (181 atoms): 21 to 22 s each on one H200.", "the whole cell's rough r²SCAN force constants, by finite differences, in our DFT code (181 atoms): 233 s on one H100.", "the whole cell's rough r²SCAN force constants, by finite differences, in our DFT code, 3 runs (181 atoms): 185 to 202 s each on one H200."]}